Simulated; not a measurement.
{"property": "segregation of a dopant, solute or vacancy to a planar fault", "host": "Si", "host_structure": "hexagonal-diamond", "fault": "I3 (T2) stacking fault on (0 0 0 1)", "guest": "In on a site of Si, at a charge of −1", "series": ["Guests on sites of Si at the I3 (T2) stacking fault on (0 0 0 1) in hexagonal-diamond Si"], "definition": "A segregation energy is that of the cell with the guest at a site, less that with it at the reference, 14.6 Å from the fault's middle. A negative one means that the fault binds the guest. The cell has a uniform background of opposite charge, and no free carriers. The record is for this charge alone, which needn't be the stable one.", "method": "r²SCAN in VASP 6.6.1, with plane waves and PAW, in a fixed periodic cell of 240 sites, in which the faults lie 32 Å apart and the guest 13.3 Å from its images. The learned potential PET-MAD, which knows no charge, relaxed 24 starts, with the guest or its neighbours pushed off each site. r²SCAN relaxed every atom, from each ideal site, shaken and without symmetry. It took the PAW files Si and In_d, and our own optimiser moved the atoms. Any Bader charges are critic2's, on VASP's grid, and any moments are within the PAW spheres. The plane waves had a cutoff of 350 eV, with Gaussian smearing of 0.01 eV, and energies are taken to zero width. The k-mesh was 2×2×1, shifted off Γ. Each final structure was run with and without spin, unless it had closed shells and a gap of over 0.4 eV, and the lower state kept. HSE06 and PBEsol repeated the main sites as single points on r²SCAN's structures, at 350 and 350 eV. The structures were scaled by 0.999 for PBEsol, which brings the pure host to that functional's own volume. HSE06 began from r²SCAN's spin, at the one k-point (¼, ¼, ¼) and with a coarser grid for the orbitals, and its energies add r²SCAN's change from those to its own mesh and grid. There is no spin–orbit coupling, and no vibration or temperature. Neighbours are listed out to 2.87 Å, or to 1.22 times the nearest one's distance if that is more. The clean fault's and the perfect crystal's values are from smaller cells, with their own meshes and cutoffs. VASP's warning BRMIX is harmless where it comes from starting a charged cell with neutral atoms' densities.", "known_errors": "No segregation energy has been checked against a measurement. Wider or longer cells moved ten guests' energies by 0.003 eV (3%) on average, and at most by 0.019. A search with about three times the starts, and harder shakes, changed one of 32 cases drawn at random by over 0.01 eV: an interstitial H, by 0.08. None of those guests had a lone pair. Any checks and tests that are quoted were made in another program, our DFT code, on like cells. On 33 cases in semiconductors, the two programs' segregation energies differed on average by 0.005 eV (2%) in r²SCAN and 0.004 (2%) in HSE06, and at most by 0.04 of 1.5 eV.", "segregation_energy_on_the_site_nearest_the_fault's_middle_eV": {"r2SCAN": 0.026, "HSE06": 0.025, "PBEsol": 0.022}, "agreement": "The methods agree on the sign. They span 0.004, or 16% of their mean size.", "sites": [{"height_ang": -1.19, "segregation_energy_eV": {"r2SCAN": 0.026, "HSE06": 0.025, "PBEsol": 0.022}, "r2SCAN": {"without_the_guest": {"stacking": "hexagonal", "neighbours_ang": "3 Si at 2.349, 1 Si at 2.372"}, "neighbours_ang": "3 Si at 2.507, 1 Si at 2.524", "move_off_the_site_ang": 0.02, "bader_charge_e": 0.2, "gap_on_a_mesh_that_misses_the_band_edges_eV": 0.78}}, {"height_ang": -1.98, "segregation_energy_eV": {"r2SCAN": 0.067, "HSE06": 0.066, "PBEsol": 0.06}, "r2SCAN": {"without_the_guest": {"stacking": "cubic", "neighbours_ang": "4 Si at 2.350"}, "neighbours_ang": "4 Si at 2.510", "move_off_the_site_ang": 0.0, "bader_charge_e": 0.2, "gap_on_a_mesh_that_misses_the_band_edges_eV": 0.77}}, {"height_ang": -4.33, "segregation_energy_eV": {"r2SCAN": 0.068}, "r2SCAN": {"without_the_guest": {"stacking": "cubic", "neighbours_ang": "4 Si at 2.350"}, "neighbours_ang": "4 Si at 2.510", "move_off_the_site_ang": 0.0, "bader_charge_e": 0.2, "gap_on_a_mesh_that_misses_the_band_edges_eV": 0.73}}, {"height_ang": -5.13, "segregation_energy_eV": {"r2SCAN": 0.035}, "r2SCAN": {"without_the_guest": {"stacking": "hexagonal", "neighbours_ang": "3 Si at 2.349, 1 Si at 2.371"}, "neighbours_ang": "3 Si at 2.506, 1 Si at 2.519", "move_off_the_site_ang": 0.0, "bader_charge_e": 0.2, "gap_on_a_mesh_that_misses_the_band_edges_eV": 0.73}}, {"height_ang": -13.83, "segregation_energy_eV": {"r2SCAN": -0.001}, "r2SCAN": {"without_the_guest": {"stacking": "hexagonal", "neighbours_ang": "3 Si at 2.351, 1 Si at 2.369"}, "neighbours_ang": "4 Si at 2.516", "move_off_the_site_ang": 0.01, "bader_charge_e": 0.2, "gap_on_a_mesh_that_misses_the_band_edges_eV": 0.62}}, {"height_ang": 14.63, "role": "the reference", "stands_at_eV": 0.0, "r2SCAN": {"without_the_guest": {"stacking": "hexagonal", "neighbours_ang": "3 Si at 2.351, 1 Si at 2.369"}, "neighbours_ang": "4 Si at 2.515", "move_off_the_site_ang": 0.01, "bader_charge_e": 0.2, "gap_on_a_mesh_that_misses_the_band_edges_eV": 0.62}}], "clean_fault_r2SCAN": {"energy_mJ_per_m2": -84.4, "expansion_along_the_normal_ang": -0.052, "volume_for_each_site_ang3": 20.08}, "perfect_crystal_r2SCAN": {"space_group": "P6_3/mmc (194)", "unstrained_cell_to_which_the_indices_refer": {"a_ang": 3.829, "b_ang": 3.829, "c_ang": 6.337, "alpha": 90.0, "beta": 90.0, "gamma": 120.0}, "bulk_modulus_at_fixed_shape_and_sites_GPa": 97, "unstrained_gap_on_its_own_denser_mesh_eV": 0.62}, "structures_r2SCAN": {"about": "The atoms are those nearest the guest, in Å from it, with z along the fault's normal.", "cell_ang": [[11.487, -6.632, 0.0], [0.0, 13.264, 0.0], [0.0, 0.0, 31.632]], "at_a_height_of_-1.19_ang": ["In 0.000 0.000 0.000", "Si -2.039 -1.177 -0.861", "Si 0.000 2.355 -0.861", "Si 2.039 -1.177 -0.861", "Si 0.000 0.000 2.524", "Si 3.868 -0.018 -0.031", "Si -1.950 -3.341 -0.030", "Si 1.950 -3.341 -0.030", "Si -1.918 3.359 -0.031", "Si 1.918 3.359 -0.030", "Si -3.868 -0.018 -0.031", "Si -1.923 -1.110 3.192", "Si 1.924 -1.111 3.191", "Si 0.000 2.221 3.192", "Si 0.000 2.246 -3.183", "Si 1.945 -1.123 -3.184", "Si -1.946 -1.123 -3.184"], "at_the_reference": ["In 0.000 0.000 0.000", "Si -2.044 -1.180 -0.865", "Si 2.045 -1.180 -0.865", "Si 0.000 2.361 -0.865", "Si 0.000 0.000 2.517", "Si 1.917 3.359 -0.023", "Si 3.868 -0.019 -0.023", "Si -1.951 -3.340 -0.023", "Si 1.949 -3.341 -0.023", "Si -3.868 -0.019 -0.023", "Si -1.918 3.359 -0.023", "Si 1.922 -1.110 3.202", "Si -1.922 -1.110 3.202", "Si 0.000 2.219 3.202", "Si -1.940 -1.120 -3.203", "Si 1.940 -1.120 -3.203", "Si 0.000 2.240 -3.203", "Si 0.000 0.000 -3.951"]}, "run_times": ["r²SCAN relaxation of the perfect crystal, in VASP (4 atoms): 144 s on 16 vCPUs (AMD EPYC).", "r²SCAN relaxation of a fault, with single points of it and of the perfect crystal, in VASP (20 atoms): 182 s on 32 vCPUs (AMD EPYC).", "a search of a guest's sites and forms on the learned potential PET-MAD (240 atoms): 124 s on 16 vCPUs (AMD EPYC).", "r²SCAN runs of the wide cell without a guest, in VASP, 2 runs (240 atoms): 784 to 2,358 s each on 32 vCPUs (AMD EPYC).", "r²SCAN relaxation and single point of a guest at one site, in VASP, 6 runs (240 atoms): 1,739 to 2,594 s each on 32 vCPUs (AMD EPYC, Intel Xeon).", "HSE06 single points on r²SCAN's structures, in VASP, 3 runs (240 atoms): 1,849 to 2,179 s each on 32 vCPUs (Intel Xeon).", "PBEsol search for the perfect crystal's volume, in VASP (4 atoms): 27 s on 16 vCPUs (AMD EPYC).", "PBEsol single points on r²SCAN's structures, in VASP, 3 runs (240 atoms): 504 to 1,161 s each on 32 vCPUs (AMD EPYC, Intel Xeon)."]}